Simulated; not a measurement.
{"film": "amorphous In–Sn oxide (In:Sn = 5:1)", "defect": "an oxygen vacancy", "series": "Oxygen vacancies in amorphous In–Sn oxide (In:Sn = 5:1), from site to site", "method": "Plane-wave PAW DFT in our DFT code, at the one k-point (¼, ¼, ¼) and at the film's own fixed lattice. r²SCAN found the structures, with the middle of a smooth cutoff at 330 eV in the searches and then at 540 eV. HSE06, DD-PBE0 and HISS are single points at those structures, at 510 eV. DD-PBE0 has 1/ε∞ = 0.242 of exact exchange, by the film's calculated ε∞, and HISS is a double range-separated hybrid. An even number of electrons was relaxed without spin, and then tested for a lower magnetic state in r²SCAN, but in the hybrids only at saddles with a narrow gap. \"HSE06, relaxed\" is no single point, but has each structure converged again in HSE06. At each charge DFT relaxed starting structures about the site, and for a full shell that stayed there a learned potential proposed more. The lowest form at the site was taken, which needn't be the lowest in the cell. Where hops were searched, it then settled, step by step, into any lower minimum that it reaches with its electrons kept, either over less than 0.2 eV or, if that minimum is no hop away, by a way no higher than its lowest hop. Values are for the settled form unless they say otherwise. A vacancy lies at that O site of the perfect film which is left over when all O are matched to those by the least movement, so it can move while trapped electrons stay on some of the same metals. An ionised one often settles at another site, and its main level then includes that move. Annealing, which wasn't done, would let an ionised one find lower sites and the glass close up further about it, and so raise its levels. Where no other start held two electrons, some moved metals or an O by 1 to 3 Å to make room for them, and how fast such a form arises is unknown. A hop moves an O or H by over 1.5 Å to another site, or changes what an H is bonded to. It keeps any trapped electrons at every minimum and saddle on its way, and in r²SCAN has a barrier back of at least 0.15 eV. Its barrier is r²SCAN's highest saddle over the start, with no zero-point energy or correction for images. Where it has several, those within 0.1 eV of that one were tested too, and some lower ones, as where its prefactor is large. Its rate adds the waiting time over any of them that lengthens the wait by a quarter or more in some method. An untested one may still be the slowest. A rate is along that one way, and counts no time in any minimum but the start. A hop's end may fall further. A single hop may be undone, so these aren't the activation energies of diffusion. Climbing-image nudged elastic bands (NEBs) ran towards the likeliest neighbouring minima. A saddle was sought at each hump, and any that converged was relaxed down both sides, until saddles, or NEBs with no hump, joined the two ends, or a few rounds had run. The lowest hops found are given, with each sort of end in turn. Rates are from harmonic transition-state theory with quantum modes and no thermal expansion, times Skodje and Truhlar's tunnelling factor for a parabolic barrier. A prefactor is one saddle's rate divided by exp(−barrier/kT), so it includes the zero-point energy, which the barrier leaves out. Every method's rate has r²SCAN's prefactor, in which any other mode within 15 cm⁻¹ of zero counts as 15. The modes are the whole cell's, at the lower cutoff. Structures and charges are r²SCAN's. A metal counts as bonded to O and to H within 2.65 and 2.45 Å for In and 2.6 and 2.35 Å for Sn. A bond to O is broken or made if it passes that by 0.15 Å on both sides. Coordinates are in Å from the O, the vacant site, the H or the middle of two H.", "film's_making": "The film is modelled by 6 cubic and periodic cells of 155 atoms, with no surface and no hydrogen of their own. They're fully oxidised (In at +3, Sn at +4), so no cation dopes them, and they have no carriers. A learned potential cooled each from a melt, at 30 K/ps from 1,900 to 700 K, at no pressure. Its cations began mixed at random, and cells so small can't show whether they would separate. 3 more of this film's cells were dropped for beginning to crystallise. r²SCAN relaxed the cells to zero pressure, though a cube keeps a shear stress, mostly of 1 to 2 GPa, and aged them: it put a vacancy (neutral, and +2) or a proton at each O, or a hydride beside each metal atom, relaxed, undid that and relaxed again, and kept forms that were over 0.04 eV lower with no O–O or metal–metal bond. A wider search can still find lower ones. A sputtered or ALD film isn't made so, and its structure may differ.", "known_errors": "A random sample of defects was repeated, across some tens of amorphous oxides of In or Sn with various other cations. At the same structures, 55 r²SCAN barriers differed in VASP by 0.04 eV (root mean square; 5% of their mean). Against the RPA at the same structures, 227 barriers differed by 14% of their mean in r²SCAN, 8% in HSE06, 7% in DD-PBE0 and 18% in HISS (root mean squares). On average r²SCAN's were 7% lower, and HISS's 7% higher. The following tests are of the same methods in amorphous In–Ga–Zn oxides, and not in this film. At 34 sites r²SCAN's search was repeated with twice the effort and another seed. Of their 50 lowest barriers, 37 stayed within 0.05 eV. The rest moved by a median of 24%, and three several-fold, mostly as the defect began in another form. At the full cutoff and with opposite finite differences, 12 hops' r²SCAN prefactors moved by 0.08 of a decade (root mean square; 20%), but the harmonic approximation itself wasn't tested. Converged again in cells eight times as large, in r²SCAN at the lower cutoff, 61 barriers moved by 0.10 eV (root mean square; 12% of their mean), and most where the defect rearranges the film widely. Nine more had saddles whose filled level lay over r²SCAN's conduction edge or within 0.3 eV of it, and at least four of those ionised. Even with their electrons kept at the defect, the nine fell by 25% on average (17% in HSE06 at those structures), and two by over 75%. ", "lab_check": "Nothing that this method gives for defects in this film has been checked against measurements. Against six measured amorphous oxides with Sn or Mg, HSE06's gaps were on average 31% too narrow, and HISS's and DD-PBE0's 12 and 15% off (root mean squares). What follows is of the same method in oxides of In, Ga and Zn alone. We found no measured barrier or rate that is known to be this defect's, so these values are unchecked. Models of films' anneals and transistors' drift that were built on like calculations have missed their tests against measurements.", "cell": {"atoms": "In50 Sn10 O95", "side_Å": 12.67, "film's_density_g/cm³": 6.92}, "site": "cell 4, site 110 (In3Sn), an O that was chosen at random, apart from its cell's others", "charges": [{"charge": "+2", "start": {"vacant_O_site_in_the_perfect_film,_which_isn't_the_chosen_one": {"its_metals_(and_how_many_O_each_has)": "In at 2.17 Å (5 O), In at 2.21 Å (6 O), In at 2.27 Å (6 O), In at 2.39 Å (6 O)", "Bader_charge_e": -1.28, "electron's_potential_energy_over_the_mean_at_O_eV": 0.11}}, "search": "19 relaxations at neighbouring places, 33 NEBs and 38 saddles", "hops": [{"hop": "the vacancy moves", "saddles_on_the_way": 3, "at_the_highest": "a rearrangement on the way", "film's_change": {"furthest_move": "O by 1.72 Å", "move_over_0.5_Å": "14 O, 1 Sn and 3 In", "bonds_broken": "12 In–O and 1 Sn–O", "bonds_made": "10 In–O and 1 Sn–O"}, "saddle": {"its_unstable_mode_moves_most": "O", "moving_O's_metals": "Sn at 1.99 Å (6 O), In at 2.12 Å (6 O), In at 2.19 Å (6 O)", "atoms_within_3.5_Å_of_the_moving_O_xyz": "O 0.00 0.00 0.00; Sn 1.62 -0.49 -1.04; In -0.41 1.95 0.71; In -1.71 -1.15 0.74; O -1.89 0.72 1.70; O 0.34 1.01 -2.55; O 2.70 0.75 0.34; O -0.23 -2.68 0.88; O -2.10 -1.61 -1.33; In -1.66 0.34 -2.69; O 0.90 -1.92 -2.46; In 2.19 0.12 2.47; O 1.18 3.10 -0.47; O 1.44 2.17 2.19; O 2.76 -2.00 -0.31", "imaginary_wavenumber_cm⁻¹": 74}, "end": {"metals_about_the_emptied_site": "In4"}, "end_over_the_start_eV": {"r²SCAN": 0.22, "HSE06": 0.28, "DD-PBE0": 0.28, "HISS": 0.32, "HSE06, relaxed": 0.26}, "barrier_eV": {"r²SCAN": 0.46, "HSE06": 0.5, "DD-PBE0": 0.5, "HISS": 0.54, "HSE06, relaxed": 0.49}, "barrier's_range_across_methods": {"eV": 0.08, "percent_of_their_mean": 16}, "zero-point_change_eV": -0.02, "rates": {"100 °C": {"prefactor_THz": 12.0, "log10_of_the_rate_per_second": {"r²SCAN": 6.8, "HSE06": 6.4, "DD-PBE0": 6.4, "HISS": 5.8, "HSE06, relaxed": 6.5}, "range_in_decades": 1.1}, "250 °C": {"prefactor_THz": 11.0, "log10_of_the_rate_per_second": {"r²SCAN": 8.6, "HSE06": 8.3, "DD-PBE0": 8.3, "HISS": 7.8, "HSE06, relaxed": 8.3}, "range_in_decades": 0.7}, "400 °C": {"prefactor_THz": 11.0, "log10_of_the_rate_per_second": {"r²SCAN": 9.6, "HSE06": 9.3, "DD-PBE0": 9.3, "HISS": 9.0, "HSE06, relaxed": 9.4}, "range_in_decades": 0.6}}}, {"hop": "the vacancy moves", "saddles_on_the_way": 4, "film's_change": {"furthest_move": "O by 1.90 Å", "move_over_0.5_Å": "10 O, 1 Sn and 5 In", "bonds_broken": "8 In–O and 1 Sn–O", "bonds_made": "7 In–O and 1 Sn–O"}, "saddle": {"its_unstable_mode_moves_most": "O", "moving_O's_metals": "In at 2.02 Å (4 O), In at 2.16 Å (5 O), In at 2.34 Å (7 O)", "atoms_within_3.5_Å_of_the_moving_O_xyz": "O 0.00 0.00 0.00; In 1.02 0.98 1.45; In -1.16 -0.14 -1.81; In 1.52 -1.78 -0.12; O 0.25 -1.89 1.72; O 0.45 -1.54 -2.03; In -1.72 -1.88 1.07; O -1.64 1.91 -1.64; O 2.92 0.15 0.84; O -2.50 -1.48 -0.94", "imaginary_wavenumber_cm⁻¹": 91}, "end": {"metals_about_the_emptied_site": "In4"}, "end_over_the_start_eV": {"r²SCAN": 0.3, "HSE06": 0.35, "DD-PBE0": 0.35, "HISS": 0.41, "HSE06, relaxed": 0.34}, "barrier_eV": {"r²SCAN": 0.71, "HSE06": 0.76, "DD-PBE0": 0.76, "HISS": 0.83, "HSE06, relaxed": 0.75}, "barrier's_range_across_methods": {"eV": 0.12, "percent_of_their_mean": 16}, "zero-point_change_eV": -0.02, "rates": {"100 °C": {"prefactor_THz": 19.0, "log10_of_the_rate_per_second": {"r²SCAN": 3.8, "HSE06": 3.0, "DD-PBE0": 3.0, "HISS": 2.1, "HSE06, relaxed": 3.1}, "range_in_decades": 1.6}, "250 °C": {"prefactor_THz": 19.0, "log10_of_the_rate_per_second": {"r²SCAN": 6.5, "HSE06": 6.0, "DD-PBE0": 5.9, "HISS": 5.3, "HSE06, relaxed": 6.0}, "range_in_decades": 1.2}, "400 °C": {"prefactor_THz": 18.0, "log10_of_the_rate_per_second": {"r²SCAN": 8.0, "HSE06": 7.6, "DD-PBE0": 7.6, "HISS": 7.1, "HSE06, relaxed": 7.6}, "range_in_decades": 0.9}}}, {"hop": "the vacancy moves", "saddles_on_the_way": 2, "film's_change": {"furthest_move": "O by 2.72 Å", "move_over_0.5_Å": "17 O, 8 In and 1 Sn", "bonds_broken": "15 In–O and 2 Sn–O", "bonds_made": "15 In–O and 2 Sn–O"}, "saddle": {"its_unstable_mode_moves_most": "O", "moving_O's_metals": "In at 2.07 Å (5 O), In at 2.08 Å (5 O), In at 2.17 Å (6 O)", "atoms_within_3.5_Å_of_the_moving_O_xyz": "O 0.00 0.00 0.00; In -1.57 1.34 0.22; In 1.73 -0.83 0.80; In -1.10 -1.68 -0.82; O 0.45 -2.59 0.64; O 1.11 -0.67 -2.43; O -2.82 -0.44 -0.11; O -1.73 1.35 -1.95; O 1.78 0.76 2.24; O -1.58 1.08 2.57; In 2.09 1.11 -2.28; In -0.61 0.16 -3.43", "imaginary_wavenumber_cm⁻¹": 50}, "end": {"metals_about_the_emptied_site": "In4"}, "end_over_the_start_eV": {"r²SCAN": 0.3, "HSE06": 0.54, "DD-PBE0": 0.53, "HISS": 0.85, "HSE06, relaxed": 0.53}, "barrier_eV": {"r²SCAN": 0.97, "HSE06": 1.11, "DD-PBE0": 1.1, "HISS": 1.28, "HSE06, relaxed": 1.06}, "barrier's_range_across_methods": {"eV": 0.31, "percent_of_their_mean": 28}, "zero-point_change_eV": -0.05, "rates": {"100 °C": {"prefactor_THz": 230.0, "log10_of_the_rate_per_second": {"r²SCAN": 1.3, "HSE06": -0.7, "DD-PBE0": -0.5, "HISS": -2.9, "HSE06, relaxed": 0.0}, "range_in_decades": 4.2}, "250 °C": {"prefactor_THz": 200.0, "log10_of_the_rate_per_second": {"r²SCAN": 5.0, "HSE06": 3.6, "DD-PBE0": 3.7, "HISS": 2.0, "HSE06, relaxed": 4.1}, "range_in_decades": 3.0}, "400 °C": {"prefactor_THz": 190.0, "log10_of_the_rate_per_second": {"r²SCAN": 7.0, "HSE06": 5.9, "DD-PBE0": 6.0, "HISS": 4.7, "HSE06, relaxed": 6.3}, "range_in_decades": 2.3}}}]}, {"charge": "0", "start": {"vacant_O_site_in_the_perfect_film": {"its_metals_(and_how_many_O_each_has)": "In at 2.09 Å (6 O), Sn at 2.14 Å (6 O), In at 2.22 Å (5 O), In at 2.29 Å (6 O)", "Bader_charge_e": -1.29, "electron's_potential_energy_over_the_mean_at_O_eV": -0.16}, "trapped_electrons": {"of_the_highest_filled_level": "Sn with 3 O has 28% (and gains 1.07 e)"}}, "search": "12 relaxations at neighbouring places, 6 NEBs and 9 saddles", "ionising": "It can give electrons to the conduction band. In r²SCAN the lowest such way found has its top 0.07 eV over the start. That is only an upper bound, and has no rate, since the band lies well over its true edge at this k-point.", "hops": "None with a converged saddle and its electrons trapped all the way was found within about 3.5 eV, which doesn't show that there is none.", "notes": ["The search went on past any minimum in which its electrons stayed on the same two metals, or in the same lone pair of a Sn, Sb or Ge, and counted that as its own site."]}], "note_on_the_runs": "A run of rough relaxations has up to four, with the time of all and the steps of the longest.", "run_times": ["rough r²SCAN relaxations of a search, in our DFT code, 10 runs (154 atoms): 213 to 1,999 s each on 4 vCPUs (AMD EPYC, AMD EPYC 9755, Intel Xeon).", "rough r²SCAN bands, with their saddles and descents, in our DFT code, 39 runs (154 atoms): 295 to 5,043 s each on 4 vCPUs (AMD EPYC, AMD EPYC 9755, Intel Xeon).", "r²SCAN saddle search and single point, in our DFT code, 4 runs (154 atoms): 270 to 635 s each on 8 vCPUs (AMD EPYC, AMD EPYC 9755, Intel Xeon).", "single points in HSE06, DD-PBE0, HISS, with the search for lower states, in our DFT code, 6 runs (154 atoms): 37 to 53 s each on one H100.", "HSE06 saddle search and single point, in our DFT code, 3 runs (154 atoms): 28 to 31 s each on one H100.", "r²SCAN relaxation and single point, in our DFT code, 3 runs (154 atoms): 201 to 468 s each on 8 vCPUs (AMD EPYC, Intel Xeon).", "HSE06 relaxation and single point, in our DFT code, 3 runs (154 atoms): 20 to 27 s each on one H100.", "the whole cell's rough r²SCAN force constants, by finite differences, in our DFT code, 4 runs (154 atoms): 140 to 203 s each on one H100."]}